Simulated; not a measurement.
{"formula": "Ba7Nb6O21", "space_group": "R-3m", "property": "Bader charges", "method": {"name": "r²SCAN, with Bader's analysis of the density", "program": "our DFT code", "known_error": "In our tests on over 100 crystals, our DFT code's and VASP's mean charges of an element differed by 0.01 e in the median, and by about 0.3 e at most, in perchlorates, where our DFT code's match a calculation with all the electrons."}, "notes": ["Sites are numbered by element in the order of the structure's list, and are given only where an element's atoms differ by 0.05 e or more.", "A Bader charge is not an oxidation state: in a salt it's usually smaller, and in an alloy it also counts how the atoms share the space.", "Our own script averages the atoms' charges, and gives any maximum of the density on a bond between two like atoms of a non-metal or metalloid to those atoms.", "Electrons between the atoms, as in an electride, count as an atom's unless the density has a maximum there."], "structure": {"cell": {"a": 5.805, "c": 49.667}, "sites": [["Ba", "3a", 0, 0, 0], ["Ba", "6c", 0, 0, 0.1498], ["Ba", "6c", 0, 0, 0.2355], ["Ba", "6c", 0, 0, 0.382], ["Nb", "6c", 0, 0, 0.0723], ["Nb", "6c", 0, 0, 0.3097], ["Nb", "6c", 0, 0, 0.4562], ["O", "9e", 0.5, 0, 0], ["O", "18h", 0.1635, 0.8365, 0.4731], ["O", "18h", 0.1647, 0.8353, 0.0931], ["O", "18h", 0.1658, 0.8342, 0.9532]], "relaxed_in": "r²SCAN", "starting_structure": "a guess, made by putting other elements into another crystal's structure, and relaxing or resizing it with learned potentials"}, "values": {"mean_charges_e": {"Ba": 1.6, "Nb": 2.68, "O": -1.3}, "charges_of_unlike_sites_e": {"Ba1": 1.57, "Ba2": 1.63, "Ba3": 1.59, "Ba4": 1.58, "Nb1": 2.73, "Nb2": 2.57, "Nb3": 2.74, "O1": -1.33, "O2": -1.23, "O3": -1.32, "O4": -1.34}, "mean_basin_volumes_Å3": {"Ba": 21.6, "Nb": 9.5, "O": 13.1}}, "ground_state": {"method": "r²SCAN", "program": "our DFT code", "energy_above_hull_meV_per_atom": 0, "magnetic_order": "none"}, "notes_on_the_results": {"notes": ["The remaining notes are on the crystal's structure and ground state.", "The ground state's Fermi level lies about 0.4 eV above a gap of about 2.7 eV, with 2 electrons between them for every 34 atoms."]}, "run_times": {"this_property": ["Our DFT code, r²SCAN single point with Bader charges (34 atoms, 196 k-points): 20 s on 16 vCPUs (AMD EPYC)."]}}